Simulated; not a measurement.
{"series": "Pairs of C on a site of O with a defect on a site of In in bixbyite In2O3, at the charge +2", "what_changes": "the partner", "about": "These values are gathered from the members' own records, and the series may have further members that aren't given here. A pair of members is compared in the methods that have both. The methods disagree on it if two put it in opposite orders, each by more than any stated margin, and it's otherwise too close to tell if one is within that margin. Signs are counted likewise. A percentage is null where the mean size is within the margin. Agreement between methods doesn't show that they're right.", "quantities": [{"quantity": "the relaxation volume with the Fermi level tied to the conduction band's edge, in Å³", "methods_and_checks": ["Plane-wave PAW DFT, from supercells' stresses, with each method on its own lattice. Against measurements, and as a share of their mean size, HSE06 missed the volumes of 12 dopants in Si, Ge, GaAs and diamond by 20% on average, the pressure shifts of 16 levels in Si, Ge, GaAs and InP by 19%, and the traceless dipoles of 6 defects in Si and diamond by 26%, with every clear sign right. Most of those levels' shifts are largely the band's own. No other host was checked, and so no oxide or nitride."], "members": [{"member": "Al on a site of In", "HSE06": 22.0, "DD-r²SCAN": 19.1, "r²SCAN": 26.1}, {"member": "Ga on a site of In", "HSE06": 24.1, "DD-r²SCAN": 20.9, "r²SCAN": 26.2}, {"member": "Sn on a site of In", "note": "In the search this pair lay above its separated parts at every Fermi level, so it isn't bound, and would last only while they can't move.", "HSE06": 17.0, "DD-r²SCAN": 15.9, "r²SCAN": 16.2}, {"member": "Ti on a site of In", "HSE06": 12.3, "DD-r²SCAN": 11.6, "r²SCAN": 11.4}], "agreement": {"margin": 0.7, "all methods": {"on_each_member's_sign": {"agree": 4, "disagree": 0}, "on_each_pair's_order": {"agree": 5, "disagree": 0, "too_close_to_tell": 1}}, "DD-r²SCAN against HSE06": {"on_each_member's_sign": {"agree": 4, "disagree": 0}, "on_each_pair's_order": {"agree": 6, "disagree": 0}, "mean_difference": -1.98, "mean_absolute_difference_as_percent_of_the_mean_size": 10.5, "mean_absolute_difference_in_changes_between_members_as_percent_of_their_mean_size": 23.0}, "r²SCAN against HSE06": {"on_each_member's_sign": {"agree": 4, "disagree": 0}, "on_each_pair's_order": {"agree": 5, "disagree": 0, "too_close_to_tell": 1}, "mean_difference": 1.12, "mean_absolute_difference_as_percent_of_the_mean_size": 10.5, "mean_absolute_difference_in_changes_between_members_as_percent_of_their_mean_size": 44.3}}}]}